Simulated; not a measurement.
{"formula": "GeNb2Se4", "space_group": "P2_1/c", "property": "effective masses", "method": {"name": "r²SCAN+rVV10 without spin–orbit coupling or phonons, as the bare bands' conductivity masses, averaged over each edge's carriers at 300 K", "program": "The DFT code and BoltzTraP2 26.3.1", "known_error": "Our tests don't cover masses that fail their checks, or that are from a gap under 0.1 eV."}, "caution": "Some of these results are doubtful; see the notes after them.", "structure": {"cell": {"a": 6.15, "b": 7.711, "c": 13.78, "beta": 108.56}, "sites": [["Ge", "4e", 0.2503, 0.1261, 0.2507], ["Nb", "4e", 0.1432, 0.0339, 0.7496], ["Nb", "4e", 0.3567, 0.7139, 0.7501], ["Se", "4e", 0.0551, 0.2389, 0.3816], ["Se", "4e", 0.1315, 0.7365, 0.3811], ["Se", "4e", 0.3683, 0.5145, 0.1182], ["Se", "4e", 0.4442, 0.0148, 0.1192]], "relaxed_in": "r²SCAN+rVV10", "starting_structure": "a guess, made by putting other elements into another crystal's structure, and relaxing or resizing it with learned potentials"}, "values": {"electron_mass_mₑ": null, "hole_mass_mₑ": null}, "ground_state": {"method": "r²SCAN+rVV10", "program": "dft", "energy_above_hull_meV_per_atom": 20, "magnetic_order": "none"}, "notes_on_the_results": {"notes": ["Carrier masses, by BoltzTraP2 on the DFT code's bands in r²SCAN+rVV10 without spin–orbit coupling, whose gap is 0.06 eV. They are averaged over the carriers in all of a band edge's valleys at 300 K, with one relaxation time. Below, k is in the reciprocal axes of the conventional cell. The figures in these notes are only a guide, and aren't given as values.", "Electrons, whose edge lies at a point near k = (0, 0.23, 0): 0.28 mₑ at 2° from a, 0.64 along b and 1.40 at 2° from the normal to the ab plane, with a harmonic mean of 0.52. Within the layers the mass runs from 0.28 mₑ along a to 0.64 along b, with a harmonic mean of 0.39. Their density-of-states mass, with all bands and valleys, is 0.92 mₑ. At the edge's own wavevector, the next band lies 0.29 eV higher. Among the states within 0.1 eV of the edge, that vertical distance falls to about 0.03 eV.", "Holes, whose edge lies at a point near k = (0.11, 0, −0.03): 0.23 mₑ along b, 0.94 at 3° from a and 3.32 at 3° from the normal to the ab plane, with a harmonic mean of 0.53. Within the layers the mass runs from 0.23 mₑ along b to 0.95 along a, with a harmonic mean of 0.37. Their density-of-states mass, with all bands and valleys, is 1.48 mₑ. At the edge's own wavevector, the next band lies 0.38 eV lower. Among the states within 0.1 eV of the edge, that vertical distance falls to zero.", "With a gap under 0.1 eV the masses are unsure, since a slight error in the levels could close it, or change a light mass greatly.", "The remaining notes are on the crystal's structure and ground state.", "In r²SCAN+rVV10, a gap as narrow as this crystal's is often half the real one, or less."]}, "run_times": {"this_property": ["r²SCAN+rVV10 single point with band energies, 7 runs (28 atoms, 72 k-points): from 17 s (bands at 2 k-points) to 2.8 min (bands at 320 k-points) on 16 vCPUs (AMD EPYC), summing to 11 min.", "BoltzTraP2, band interpolation and Boltzmann transport (28 atoms, 6 bands, 676 irreducible k-points): 18 s on 4 vCPUs (AMD EPYC).", "Together these used 2.9 vCPU-hours."]}}